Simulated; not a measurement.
{"material": "P2₁3 CoSi(100) on P4/nmm SrTiN₂(001)", "family": "metals on semiconductors and insulators", "design": {"substrate": "SrTiN2", "film": "CoSi", "fit": 1}, "method": "One abrupt interface between two stoichiometric slabs in vacuum, at 0 K, with the film strained to the substrate. Indices are on the axes of each space group's standard setting. Each crystal was relaxed beforehand in r²SCAN+rVV10 in VASP. The learned potential PET-MAD ranked its faces and endings, and with D3 chose the arrangement, and but for magnetic metals and some other magnets set the film's thinning and inner displacements and each slab's far face, which DFT holds as they are. r²SCAN+rVV10 in our DFT code (PAW, 480 eV, dipole correction) relaxed up to 6 Å on each side of the interface, and the same atoms of each slab alone, for up to three pairs of endings. The values are those of the pair with the highest work of separation less the cost of its two cuts, which is the potential's less what the bare slabs gain in DFT. Band edges are those of the unstrained bulk crystals in HSE06, plus any spin–orbit shift from r²SCAN in VASP, lined up by the atoms' potentials in each slab's middle, and followed to the interface along any field there.", "check_against_measurements": {"summary": "The barriers were compared with published measurements on 249 pairs, whatever face was measured and with a pair's two barriers related by its measured gap, and were 0.45 eV off for electrons and 0.53 for holes (root mean square), with the largest misses on wide gaps. Their differences between two substrates under one metal beat predicting none, though for electrons only narrowly without the gaps of over 5 eV, but those between two metals on one substrate didn't: they were 0.44 eV off against 0.38, though 70% of those measured at 0.2 eV or more had the right sign. The works were compared with those of 62 pairs, mostly from liquid drops on ceramics or glass and then raised by 28% (the median by which the solid metals' calculated surface energies exceed their liquids' measured surface tensions), and were 0.76 J/m² too high on average, most of all on nitrides, SiC and diamond, and their differences were worse than predicting none (1.04 against 0.54 J/m²). The dipole is unchecked. Where two metals' barriers were calculated to differ by 0.65 eV or more, the measured difference was typically a third of that, so a ranking of metals is the calculation's, and may not hold in real contacts. The 25 electron barriers that were calculated at 0.6 eV or less, with 1.5 eV or more for holes, were 0.5 eV too low on average. About a fifth of the library was added after this comparison: most of its magnets, ordered alloys and semimetals, every crystal of over 24 atoms, and those with Pr, Nd or a noble gas. Eleven electron barriers with those metals, seven of them Cr's, were then 0.77 eV off, or 0.43 without Cr on BN, which was 2.2 eV too low. Three more were stopped unfinished.", "properties": {"electron barrier": {"bar": "missed, with an error in a change of substrate of 0.63 eV, against a bar of 0.40 and 1.31 for predicting no change", "least_change_taken_as_resolved": "0.65 eV"}, "hole barrier": {"bar": "missed, with an error in a change of substrate of 0.80 eV, against a bar of 0.40 and 1.71 for predicting no change", "least_change_taken_as_resolved": "0.8 eV"}}, "failed": {"a barrier's change between two metals on one substrate": "an error of 0.44 eV, against a bar of 0.40 and 0.38 for predicting no change", "work of separation": "an error in a change of 1.04 J/m², against a bar of 0.45 and 0.54 for predicting no change"}}, "known_limit": "Against measurements of liquid metals on crystals with a gap, this method's works of separation did worse than predicting no change. They are those of ideal, clean faces, and can be many times the measured ones, above all on diamond, SiC and nitrides.", "warnings": ["Nothing tests how far the two crystals would react in time, or whether this interface could be grown. Other faces, endings or oxygen contents can give very different values."], "substrate": {"formula": "SrTiN2", "space_group": "P4/nmm", "lattice_lengths_A": [3.877, 3.877, 7.692], "face": "(001)", "cells_in_the_ending": 1, "outer_planes_before_relaxing": "SrN, Ti at 1.9 Å, N₂ at 2.6 Å", "on_the_relaxed_bare_face": "each element's outermost atom lies at a depth of 0.0 Å for Sr, 0.1 Å for N and 1.9 Å for Ti", "hse06_gap_eV": 1.92, "r2scan_rvv10_gap_without_spin_orbit_coupling_eV": 1.15, "spin_orbit_coupling_included": true, "bare_ionisation_energy_eV": 3.2, "bare_electron_affinity_eV": 1.29}, "film": {"formula": "CoSi", "space_group": "P2_13", "lattice_lengths_A": [4.376, 4.376, 4.376], "face": "(100)", "cells_in_the_ending": 1, "outer_planes_before_relaxing": "CoSi, CoSi at 0.9 Å, CoSi at 2.2 Å", "on_the_relaxed_bare_face": "each element's outermost atom lies at a depth of 0.0 Å for Si and 0.0 Å for Co", "note": "The lattice lengths are the unstrained crystal's, and the bare levels the strained film's.", "bare_work_function_eV": 4.6}, "fit": "4 cells of CoSi(100) on 5 of SrTiN₂(001), with [001] along [120], in 75.2 Å² and 216 atoms; the film is strained by −0.9% and −0.9% in the plane and +0.9% along its normal", "values": {"electron_barrier_eV": 0.69, "hole_barrier_eV": 1.22, "work_of_separation_J_per_m2": 1.18, "shortest_distance_across_A": 1.77, "interface_dipole_eV": 2.62}, "standard_errors": {}, "definitions": {"electron_barrier_eV": "The substrate's conduction edge less the Fermi level.", "hole_barrier_eV": "The Fermi level less the substrate's valence edge.", "work_of_separation_J_per_m2": "The energy to part the interface into two relaxed slabs, with the film still strained.", "shortest_distance_across_A": "The shortest distance between an atom of the substrate and one of the film.", "interface_dipole_eV": "How far joining raises the film's levels against the substrate's, from where a common vacuum level puts them."}, "search": ["the learned potential PET-MAD, with D3's dispersion, relaxed 32 placings, and has a work of separation of 1.23 J/m² for this one", "SrTiN₂ ends, before relaxing and in one cell of its face, in SrN, Ti at 1.9 Å, N₂ at 2.6 Å", "CoSi ends, before relaxing and in one cell of its face, in CoSi, CoSi at 0.9 Å, CoSi at 2.2 Å", "CoSi is chiral, and the search may have laid it in either hand"], "other_endings": [], "bonding": "shortest distance across 1.77 Å (Si–N, the film's atom first); contacts within 1.17 times their covalent radii and 0.7 Å of both atoms' shortest: Si–N 1.3 per nm² at 1.77 Å, Co–N 1.3 per nm² at 2.19 Å, Co–Sr 9.3 per nm² at 2.78–3.54 Å, Si–Sr 10.6 per nm² at 2.91–3.55 Å", "structure": {"cell_A": [[3.877, 7.754, 0.0], [-7.754, 3.877, 0.0], [0.0, 0.0, 48.0]], "symbols": "Sr N Ti N N Ti N Sr Sr N Ti N N Ti N Sr Sr N Ti N N Ti N Sr Sr N Ti N N Ti N Sr Sr N Ti N N Ti N Sr Sr N Ti N N Ti N Sr Sr N Ti N N Ti N Sr Sr N Ti N N Ti N Sr Sr N Ti N N Ti N Sr Sr N Ti N N Ti N Sr Sr N Ti N N Ti N Sr Sr N Ti N N Ti N Sr Sr N Ti N N Ti N Sr Sr N Ti N N Ti N Sr Sr N Ti N N Ti N Sr Co Si Si Co Co Si Si Co Co Si Si Co Co Si Si Co Co Si Si Co Co Si Si Co Co Si Si Co Co Si Si Co Co Si Si Co Co Si Si Co Co Si Si Co Co Si Si Co Co Si Si Co Co Si Si Co Co Si Si Co Co Si Si Co Co Si Si Co Co Si Si Co Co Si Si Co Co Si Si Co Co Si Si Co Co Si Si Co Co Si Si Co Co Si Si Co", "substrate_atoms": 120, "positions_from_the_learned_potential_A": [[-3.87, 5.82, 6.51], [-1.93, 3.88, 6.66], [-1.94, 3.88, 8.48], [-3.88, 3.88, 9.14], [-1.94, 5.82, 9.14], [-3.88, 5.82, 9.8], [-3.88, 5.82, 11.63], [-1.94, 3.88, 11.73], [-3.88, 5.82, 14.22], [-1.94, 3.88, 14.33], [-1.94, 3.88, 16.16], [-3.88, 3.88, 16.82], [-1.94, 5.82, 16.82], [-3.88, 5.82, 17.49], [-3.88, 5.82, 19.32], [-1.94, 3.88, 19.42], [-3.88, 5.82, 21.91], [-1.94, 3.88, 22.02], [-1.95, 3.86, 23.84], [-3.89, 3.91, 24.58], [-2.02, 5.81, 24.48], [-3.86, 5.82, 25.26], [-3.82, 5.8, 27.22], [-1.87, 3.7, 27.21], [-3.87, 9.7, 6.51], [-1.93, 7.75, 6.66], [-1.94, 7.76, 8.48], [-3.88, 7.76, 9.14], [-1.94, 9.7, 9.14], [-3.88, 9.69, 9.8], [-3.88, 9.69, 11.63], [-1.94, 7.75, 11.73], [-3.88, 9.69, 14.22], [-1.94, 7.75, 14.33], [-1.94, 7.75, 16.16], [-3.88, 7.75, 16.82], [-1.94, 9.69, 16.82], [-3.88, 9.69, 17.49], [-3.88, 9.69, 19.32], [-1.94, 7.75, 19.42], [-3.88, 9.69, 21.91], [-1.94, 7.75, 22.02], [-1.95, 7.76, 23.86], [-3.87, 7.75, 24.71], [-1.98, 9.7, 24.48], [-3.86, 9.71, 25.29], [-3.91, 9.8, 27.16], [-1.86, 7.74, 27.34], [0.01, 1.94, 6.51], [-5.81, 3.88, 6.66], [-5.81, 3.88, 8.48], [-0.0, 0.0, 9.14], [-5.82, 5.82, 9.14], [-0.0, 1.94, 9.8], [-0.0, 1.94, 11.63], [-5.82, 3.88, 11.73], [-0.0, 1.94, 14.22], [-5.82, 3.88, 14.33], [-5.82, 3.88, 16.16], [0.0, 0.0, 16.82], [-5.82, 5.82, 16.82], [-0.0, 1.94, 17.49], [-0.0, 1.94, 19.32], [-5.82, 3.88, 19.42], [-0.0, 1.94, 21.91], [-5.82, 3.88, 22.02], [-5.82, 3.88, 23.86], [-7.74, 3.87, 24.5], [-5.74, 5.83, 24.5], [0.02, 1.95, 25.09], [0.03, 1.97, 26.84], [-5.92, 3.95, 27.23], [0.01, 5.82, 6.51], [-5.81, 7.75, 6.66], [-5.81, 7.76, 8.48], [-0.0, 3.88, 9.14], [1.93, 5.82, 9.14], [-0.0, 5.82, 9.8], [-0.0, 5.82, 11.63], [1.94, 3.88, 11.73], [-0.0, 5.82, 14.22], [1.94, 3.88, 14.33], [1.94, 3.88, 16.16], [-0.0, 3.88, 16.82], [1.94, 5.82, 16.82], [-0.0, 5.82, 17.49], [-0.0, 5.82, 19.32], [1.94, 3.88, 19.42], [-0.0, 5.82, 21.91], [1.94, 3.88, 22.02], [-5.8, 7.77, 23.86], [0.01, 3.89, 24.35], [1.98, 5.82, 24.55], [-0.03, 5.8, 25.09], [-0.02, 5.79, 26.84], [1.92, 4.0, 27.19], [-3.87, 1.94, 6.51], [1.94, 7.75, 6.66], [1.94, 7.76, 8.48], [-0.0, 7.76, 9.14], [-1.94, 1.94, 9.14], [-3.88, 1.94, 9.8], [-0.0, 9.69, 11.63], [1.94, 7.75, 11.73], [-0.0, 9.69, 14.22], [1.94, 7.75, 14.33], [1.94, 7.75, 16.16], [-0.0, 7.75, 16.82], [-1.94, 1.94, 16.82], [-0.0, 9.69, 17.49], [-0.0, 9.69, 19.32], [1.94, 7.75, 19.42], [-0.0, 9.69, 21.91], [1.94, 7.75, 22.02], [1.94, 7.76, 23.84], [-0.02, 7.74, 24.41], [-1.95, 1.93, 24.46], [-0.04, 9.69, 25.14], [-0.02, 9.62, 26.9], [1.85, 7.72, 27.0], [-4.08, 7.82, 41.43], [-1.78, 7.57, 41.49], [-3.16, 9.78, 40.83], [-2.75, 5.68, 40.6], [-2.56, 8.05, 39.32], [-0.97, 6.29, 39.33], [-3.53, 6.06, 38.51], [-0.08, 8.2, 38.43], [-4.11, 7.8, 37.17], [-1.83, 7.62, 37.13], [-3.16, 9.8, 36.31], [-2.73, 5.71, 36.26], [-2.57, 8.05, 34.97], [-0.98, 6.29, 34.93], [-3.52, 6.05, 34.11], [-0.07, 8.21, 34.07], [-4.1, 7.81, 32.79], [-1.82, 7.63, 32.72], [-3.16, 9.79, 31.87], [-2.75, 5.73, 31.95], [-2.59, 8.04, 30.62], [-1.01, 6.29, 30.42], [-3.87, 5.72, 28.98], [-0.04, 8.23, 29.86], [-6.02, 3.94, 41.43], [-3.72, 3.69, 41.49], [-5.1, 5.9, 40.83], [-0.81, 9.55, 40.6], [-4.5, 4.18, 39.32], [-2.91, 2.41, 39.33], [-1.59, 9.93, 38.51], [-2.02, 4.32, 38.43], [-6.05, 3.92, 37.17], [-3.77, 3.75, 37.13], [-5.1, 5.93, 36.31], [-0.8, 9.58, 36.26], [-4.51, 4.17, 34.97], [-2.91, 2.42, 34.93], [-1.58, 9.93, 34.11], [-2.01, 4.33, 34.08], [-6.05, 3.91, 32.79], [-3.76, 3.78, 32.69], [-5.07, 5.95, 31.86], [-0.78, 9.61, 31.93], [-4.57, 4.16, 30.54], [-2.94, 2.42, 30.41], [-1.63, 9.92, 29.8], [-2.1, 4.41, 29.9], [-0.2, 5.88, 41.43], [2.1, 5.63, 41.49], [0.72, 7.84, 40.83], [1.13, 3.74, 40.6], [1.31, 6.11, 39.32], [-4.85, 8.23, 39.33], [0.35, 4.12, 38.51], [-3.95, 10.14, 38.43], [-0.23, 5.86, 37.17], [2.05, 5.69, 37.13], [0.72, 7.86, 36.31], [1.14, 3.77, 36.26], [1.31, 6.11, 34.97], [-4.85, 8.23, 34.93], [0.36, 4.11, 34.12], [-3.94, 10.14, 34.06], [-0.22, 5.86, 32.82], [2.07, 5.67, 32.72], [0.72, 7.84, 31.94], [1.14, 3.79, 31.93], [1.3, 6.06, 30.63], [-4.84, 8.17, 30.34], [0.2, 4.16, 29.83], [-3.96, 10.13, 29.36], [-2.14, 2.01, 41.43], [0.16, 1.76, 41.49], [-1.22, 3.96, 40.83], [3.07, 7.61, 40.6], [-0.62, 2.24, 39.32], [-6.79, 4.35, 39.33], [2.29, 7.99, 38.51], [-5.89, 6.26, 38.43], [-2.17, 1.99, 37.17], [0.11, 1.81, 37.13], [-1.22, 3.99, 36.31], [3.08, 7.65, 36.26], [-0.63, 2.24, 34.97], [-6.79, 4.35, 34.93], [2.3, 7.98, 34.12], [-5.88, 6.26, 34.06], [-2.17, 1.97, 32.83], [0.14, 1.8, 32.73], [-1.24, 4.0, 31.96], [3.12, 7.61, 31.9], [-0.67, 2.22, 30.68], [-6.88, 4.3, 30.34], [2.24, 8.01, 29.86], [-5.96, 6.29, 29.83]], "relaxed_positions_A": [[-3.87, 5.82, 6.51], [-1.93, 3.88, 6.66], [-1.94, 3.88, 8.48], [-3.88, 3.88, 9.14], [-1.94, 5.82, 9.14], [-3.88, 5.82, 9.8], [-3.88, 5.82, 11.63], [-1.94, 3.88, 11.73], [-3.88, 5.82, 14.22], [-1.94, 3.88, 14.33], [-1.94, 3.88, 16.16], [-3.88, 3.88, 16.82], [-1.94, 5.82, 16.82], [-3.88, 5.82, 17.49], [-3.88, 5.82, 19.32], [-1.94, 3.88, 19.42], [-3.88, 5.82, 21.91], [-1.94, 3.88, 22.02], [-1.95, 3.86, 23.84], [-3.89, 3.89, 24.59], [-2.0, 5.81, 24.47], [-3.86, 5.82, 25.24], [-3.83, 5.83, 27.19], [-1.86, 3.7, 27.17], [-3.87, 9.7, 6.51], [-1.93, 7.75, 6.66], [-1.94, 7.76, 8.48], [-3.88, 7.76, 9.14], [-1.94, 9.7, 9.14], [-3.88, 9.69, 9.8], [-3.88, 9.69, 11.63], [-1.94, 7.75, 11.73], [-3.88, 9.69, 14.22], [-1.94, 7.75, 14.33], [-1.94, 7.75, 16.16], [-3.88, 7.75, 16.82], [-1.94, 9.69, 16.82], [-3.88, 9.69, 17.49], [-3.88, 9.69, 19.32], [-1.94, 7.75, 19.42], [-3.88, 9.69, 21.91], [-1.94, 7.75, 22.02], [-1.95, 7.76, 23.85], [-3.87, 7.75, 24.67], [-1.96, 9.69, 24.49], [-3.86, 9.71, 25.27], [-3.9, 9.81, 27.13], [-1.87, 7.74, 27.25], [0.01, 1.94, 6.51], [-5.81, 3.88, 6.66], [-5.81, 3.88, 8.48], [-0.0, 0.0, 9.14], [-5.82, 5.82, 9.14], [-0.0, 1.94, 9.8], [0.0, 1.94, 11.63], [-5.82, 3.88, 11.73], [0.0, 1.94, 14.22], [-5.82, 3.88, 14.33], [-5.82, 3.88, 16.16], [0.0, 0.0, 16.82], [-5.82, 5.82, 16.82], [0.0, 1.94, 17.49], [0.0, 1.94, 19.32], [-5.82, 3.88, 19.42], [0.0, 1.94, 21.91], [-5.82, 3.88, 22.02], [-5.81, 3.88, 23.85], [-7.74, 3.87, 24.51], [-5.75, 5.83, 24.49], [0.03, 1.95, 25.11], [0.07, 1.99, 26.88], [-5.92, 3.95, 27.19], [0.01, 5.82, 6.51], [-5.81, 7.75, 6.66], [-5.81, 7.76, 8.48], [-0.0, 3.88, 9.14], [1.93, 5.82, 9.14], [-0.0, 5.82, 9.8], [0.0, 5.82, 11.63], [1.94, 3.88, 11.73], [0.0, 5.82, 14.22], [1.94, 3.88, 14.33], [1.94, 3.88, 16.16], [0.0, 3.88, 16.82], [1.94, 5.82, 16.82], [0.0, 5.82, 17.49], [0.0, 5.82, 19.32], [1.94, 3.88, 19.42], [0.0, 5.82, 21.91], [1.94, 3.88, 22.02], [-5.8, 7.77, 23.85], [0.01, 3.88, 24.38], [1.97, 5.82, 24.55], [-0.03, 5.8, 25.09], [-0.03, 5.78, 26.86], [1.92, 4.02, 27.11], [-3.87, 1.94, 6.51], [1.94, 7.75, 6.66], [1.94, 7.76, 8.48], [-0.0, 7.76, 9.14], [-1.94, 1.94, 9.14], [-3.88, 1.94, 9.8], [0.0, 9.69, 11.63], [1.94, 7.75, 11.73], [0.0, 9.69, 14.22], [1.94, 7.75, 14.33], [1.94, 7.75, 16.16], [0.0, 7.75, 16.82], [-1.94, 1.94, 16.82], [0.0, 9.69, 17.49], [0.0, 9.69, 19.32], [1.94, 7.75, 19.42], [0.0, 9.69, 21.91], [1.94, 7.75, 22.02], [1.94, 7.75, 23.83], [-0.02, 7.75, 24.44], [-1.95, 1.93, 24.5], [-0.03, 9.68, 25.17], [-0.03, 9.58, 26.96], [1.86, 7.71, 26.95], [-4.08, 7.81, 41.38], [-1.78, 7.56, 41.44], [-3.16, 9.77, 40.78], [-2.75, 5.66, 40.55], [-2.56, 8.04, 39.27], [-0.97, 6.27, 39.28], [-3.53, 6.04, 38.46], [-0.07, 8.19, 38.38], [-4.11, 7.79, 37.12], [-1.83, 7.61, 37.08], [-3.16, 9.79, 36.26], [-2.73, 5.69, 36.21], [-2.56, 8.04, 34.92], [-0.97, 6.28, 34.88], [-3.52, 6.05, 34.05], [-0.06, 8.2, 34.01], [-4.11, 7.79, 32.69], [-1.83, 7.61, 32.66], [-3.17, 9.76, 31.8], [-2.77, 5.73, 31.86], [-2.6, 8.0, 30.49], [-0.99, 6.31, 30.37], [-3.89, 5.77, 28.96], [-0.03, 8.26, 29.74], [-6.02, 3.93, 41.38], [-3.71, 3.68, 41.44], [-5.1, 5.89, 40.78], [-0.81, 9.54, 40.55], [-4.5, 4.16, 39.27], [-2.91, 2.4, 39.28], [-1.59, 9.92, 38.46], [-2.01, 4.31, 38.38], [-6.05, 3.91, 37.12], [-3.76, 3.73, 37.08], [-5.1, 5.91, 36.26], [-0.79, 9.57, 36.21], [-4.5, 4.16, 34.92], [-2.91, 2.4, 34.88], [-1.58, 9.92, 34.05], [-2.0, 4.32, 34.03], [-6.04, 3.9, 32.7], [-3.76, 3.77, 32.63], [-5.08, 5.94, 31.78], [-0.8, 9.59, 31.83], [-4.58, 4.15, 30.46], [-2.94, 2.43, 30.36], [-1.64, 9.9, 29.73], [-2.12, 4.43, 29.84], [-0.2, 5.87, 41.38], [2.1, 5.62, 41.44], [0.72, 7.83, 40.78], [1.13, 3.72, 40.55], [1.32, 6.1, 39.27], [-4.85, 8.21, 39.28], [0.35, 4.1, 38.46], [-3.95, 10.13, 38.38], [-0.23, 5.85, 37.12], [2.05, 5.67, 37.08], [0.72, 7.85, 36.26], [1.15, 3.76, 36.21], [1.31, 6.1, 34.92], [-4.85, 8.22, 34.88], [0.37, 4.1, 34.06], [-3.93, 10.13, 34.0], [-0.22, 5.86, 32.73], [2.07, 5.66, 32.67], [0.72, 7.84, 31.86], [1.13, 3.78, 31.85], [1.3, 6.06, 30.55], [-4.86, 8.18, 30.26], [0.19, 4.17, 29.79], [-3.94, 10.13, 29.3], [-2.14, 1.99, 41.38], [0.16, 1.74, 41.44], [-1.22, 3.95, 40.78], [3.07, 7.6, 40.55], [-0.62, 2.22, 39.27], [-6.79, 4.34, 39.28], [2.29, 7.98, 38.46], [-5.89, 6.25, 38.38], [-2.17, 1.97, 37.12], [0.11, 1.79, 37.08], [-1.22, 3.97, 36.26], [3.08, 7.63, 36.21], [-0.63, 2.22, 34.92], [-6.79, 4.34, 34.88], [2.3, 7.97, 34.06], [-5.87, 6.26, 34.0], [-2.18, 1.97, 32.73], [0.14, 1.78, 32.67], [-1.24, 4.0, 31.91], [3.11, 7.59, 31.83], [-0.68, 2.23, 30.61], [-6.88, 4.3, 30.32], [2.27, 8.0, 29.81], [-6.01, 6.29, 29.72]], "largest_force_eV_per_A": 0.035}, "run_times": ["structure search with the learned potential PET-MAD and D3 (216 atoms): 385 s on 16 vCPUs (AMD EPYC).", "r²SCAN+rVV10 potentials and edges of a bulk crystal in our DFT code (8 atoms): 14 s on 16 vCPUs (AMD EPYC).", "HSE06 band edges of a bulk crystal in our DFT code (8 atoms): 4 s on 16 vCPUs (AMD EPYC).", "r²SCAN+rVV10 relaxation of a slab in our DFT code, 3 runs (96 to 216 atoms): 80 to 946 s each on 16 vCPUs (AMD EPYC).", "r²SCAN+rVV10 single point of a slab in our DFT code (216 atoms): 307 s on 60 vCPUs (Intel Xeon).", "r²SCAN+rVV10 single point of a slab in our DFT code, 2 runs (96 to 120 atoms): 57 to 168 s each on 16 vCPUs (AMD EPYC)."]}